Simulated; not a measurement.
{"series": "Reactions with CH3SH in the gas: protolysis, by its H–CH3S, at a precursor's N(CH3)2", "what_changes": "the precursor, which may be a fragment of one or the product of its earlier exchanges, and may never have been made", "about": "These values are gathered from the members' own records, and the series may have further members that aren't given here. A pair of members is compared in the methods that have both. The methods disagree on it if two put it in opposite orders, each by more than any stated margin, and it's otherwise too close to tell if one is within that margin. Signs are counted likewise. A percentage is null where the mean size is within the margin. Agreement between methods doesn't show that they're right.", "quantities": [{"quantity": "the reaction's enthalpy at 298 K, in kJ/mol", "methods_and_checks": ["Single points in def2-TZVPD in PySCF, on ωB97X-D3(BJ) structures (or in a few cases ωB97X-V's) that the learned potential OrbMol-v2 proposed, with harmonic thermal terms. Each is one reaction of free molecules in the gas, which was listed by rule, and the pair may react faster in another way. Against measurements on small molecules, ωB97M-V missed three of our five marks. Its reaction enthalpies are off by 7 kJ/mol on average (8%) in 27 cases with no transition metal, which passed, and by 20 (24%) in 14 with one, which missed. Its 16 rates of abstraction are off threefold on average, which passed. Its 12 other rates are off twentyfold, and their changes between like cases by 106%, which missed. The worst are its only two of transition metals: Ti(NMe2)4 with NH3 is ten million times too slow, for no known reason, and Fe(CO)4 with H2, which changes spin, 20,000 times too fast. Its 20 activation energies are off by 7 kJ/mol (42%), which missed. In that order CCSD(T), which lacks that Ti case, is off by 6%, 16%, elevenfold, eightfold and 21%. Four more cases have no calculated rate. Nearly all the rates are of silanes and germanes, and none is of Mo, W, Ru, Rh or Ir, nor of an exchange between centres, a silylation, an addition to an oxo or a transfer of O."], "members": [{"member": "Al(N(CH3)2)3 + CH3SH → Al(N(CH3)2)2(CH3S) + HN(CH3)2", "note": "Its own record has doubts.", "ωB97M-V": -15.1, "PW6B95-D3(BJ)": -19.1, "PBE0-D3(BJ)": -22.4, "r²SCAN-D4": -18.1}, {"member": "Si(CH3)3(N(CH3)2) + CH3SH → Si(CH3)3(SCH3) + HN(CH3)2", "note": "Its own record has doubts.", "ωB97M-V": -4.3, "PW6B95-D3(BJ)": -9.3, "PBE0-D3(BJ)": -12.9, "r²SCAN-D4": -9.3}, {"member": "SiH(N(CH3)2)3 + CH3SH → SiH(N(CH3)2)2(SCH3) + HN(CH3)2", "note": "Its own record has doubts.", "ωB97M-V": 6.9, "PW6B95-D3(BJ)": 1.1, "PBE0-D3(BJ)": -1.9, "r²SCAN-D4": 1.3}, {"member": "SiH3N(CH3)2 + CH3SH → SiH3SCH3 + HN(CH3)2", "note": "Its own record has doubts.", "ωB97M-V": -2.6, "PW6B95-D3(BJ)": -6.2, "PBE0-D3(BJ)": -9.9, "r²SCAN-D4": -7.8}], "agreement": {"margin": 4.0, "all methods": {"on_each_member's_sign": {"agree": 2, "disagree": 0, "too_close_to_tell": 2}, "on_each_pair's_order": {"agree": 5, "disagree": 0, "too_close_to_tell": 1}}, "PW6B95-D3(BJ) against ωB97M-V": {"on_each_member's_sign": {"agree": 2, "disagree": 0, "too_close_to_tell": 2}, "on_each_pair's_order": {"agree": 5, "disagree": 0, "too_close_to_tell": 1}, "mean_difference": -4.6, "mean_absolute_difference_as_percent_of_the_mean_size": 63.7, "mean_absolute_difference_in_changes_between_members_as_percent_of_their_mean_size": 11.2}, "PBE0-D3(BJ) against ωB97M-V": {"on_each_member's_sign": {"agree": 2, "disagree": 0, "too_close_to_tell": 2}, "on_each_pair's_order": {"agree": 5, "disagree": 0, "too_close_to_tell": 1}, "mean_difference": -8.0, "mean_absolute_difference_as_percent_of_the_mean_size": 110.7, "mean_absolute_difference_in_changes_between_members_as_percent_of_their_mean_size": 8.6}, "r²SCAN-D4 against ωB97M-V": {"on_each_member's_sign": {"agree": 2, "disagree": 0, "too_close_to_tell": 2}, "on_each_pair's_order": {"agree": 5, "disagree": 0, "too_close_to_tell": 1}, "mean_difference": -4.7, "mean_absolute_difference_as_percent_of_the_mean_size": 65.1, "mean_absolute_difference_in_changes_between_members_as_percent_of_their_mean_size": 11.8}}}, {"quantity": "the enthalpy of the fastest path's highest saddle over the free reactants at 298 K, in kJ/mol", "methods_and_checks": ["Single points in def2-TZVPD in PySCF, on ωB97X-D3(BJ) structures (or in a few cases ωB97X-V's) that the learned potential OrbMol-v2 proposed, with harmonic thermal terms. Each is one reaction of free molecules in the gas, which was listed by rule, and the pair may react faster in another way. Against measurements on small molecules, ωB97M-V missed three of our five marks. Its reaction enthalpies are off by 7 kJ/mol on average (8%) in 27 cases with no transition metal, which passed, and by 20 (24%) in 14 with one, which missed. Its 16 rates of abstraction are off threefold on average, which passed. Its 12 other rates are off twentyfold, and their changes between like cases by 106%, which missed. The worst are its only two of transition metals: Ti(NMe2)4 with NH3 is ten million times too slow, for no known reason, and Fe(CO)4 with H2, which changes spin, 20,000 times too fast. Its 20 activation energies are off by 7 kJ/mol (42%), which missed. In that order CCSD(T), which lacks that Ti case, is off by 6%, 16%, elevenfold, eightfold and 21%. Four more cases have no calculated rate. Nearly all the rates are of silanes and germanes, and none is of Mo, W, Ru, Rh or Ir, nor of an exchange between centres, a silylation, an addition to an oxo or a transfer of O."], "members": [{"member": "Al(N(CH3)2)3 + CH3SH → Al(N(CH3)2)2(CH3S) + HN(CH3)2", "note": "Its own record has doubts.", "ωB97M-V": -12.8, "PW6B95-D3(BJ)": -17.1, "PBE0-D3(BJ)": -32.1, "r²SCAN-D4": -32.3}, {"member": "Si(CH3)3(N(CH3)2) + CH3SH → Si(CH3)3(SCH3) + HN(CH3)2", "note": "Its own record has doubts.", "ωB97M-V": 80.5, "PW6B95-D3(BJ)": 78.7, "PBE0-D3(BJ)": 70.8, "r²SCAN-D4": 74.9}, {"member": "SiH(N(CH3)2)3 + CH3SH → SiH(N(CH3)2)2(SCH3) + HN(CH3)2", "note": "Its own record has doubts.", "ωB97M-V": 67.2, "PW6B95-D3(BJ)": 64.0, "PBE0-D3(BJ)": 57.8, "r²SCAN-D4": 59.5}, {"member": "SiH3N(CH3)2 + CH3SH → SiH3SCH3 + HN(CH3)2", "note": "Its own record has doubts.", "ωB97M-V": 63.7, "PW6B95-D3(BJ)": 63.6, "PBE0-D3(BJ)": 47.6, "r²SCAN-D4": 48.3}], "agreement": {"margin": 4.0, "all methods": {"on_each_member's_sign": {"agree": 4, "disagree": 0}, "on_each_pair's_order": {"agree": 5, "disagree": 0, "too_close_to_tell": 1}}, "PW6B95-D3(BJ) against ωB97M-V": {"on_each_member's_sign": {"agree": 4, "disagree": 0}, "on_each_pair's_order": {"agree": 5, "disagree": 0, "too_close_to_tell": 1}, "mean_difference": -2.35, "mean_absolute_difference_as_percent_of_the_mean_size": 4.2, "mean_absolute_difference_in_changes_between_members_as_percent_of_their_mean_size": 4.9}, "PBE0-D3(BJ) against ωB97M-V": {"on_each_member's_sign": {"agree": 4, "disagree": 0}, "on_each_pair's_order": {"agree": 5, "disagree": 0, "too_close_to_tell": 1}, "mean_difference": -13.6, "mean_absolute_difference_as_percent_of_the_mean_size": 24.3, "mean_absolute_difference_in_changes_between_members_as_percent_of_their_mean_size": 12.7}, "r²SCAN-D4 against ωB97M-V": {"on_each_member's_sign": {"agree": 4, "disagree": 0}, "on_each_pair's_order": {"agree": 5, "disagree": 0, "too_close_to_tell": 1}, "mean_difference": -12.1, "mean_absolute_difference_as_percent_of_the_mean_size": 21.5, "mean_absolute_difference_in_changes_between_members_as_percent_of_their_mean_size": 17.4}}}]}